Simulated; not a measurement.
{"formula": "TiNi6Al6", "space_group": "Immm", "property": "plasma frequency and Fermi velocity", "method": {"name": "r²SCAN", "program": "The DFT code and BoltzTraP2 26.3.1", "known_error": "In our tests on 28 metals, its plasma frequencies missed the measured ones by 13% in the median and were mostly too high, most of all in the magnets Fe and FeSn, at 1.7 and 2.6 times the measured."}, "notes": ["BoltzTraP2 interpolated the bands from 1462 irreducible k-points. The sums over the Fermi surface are at 300 K, without spin–orbit coupling. The plasma frequency is Drude's, unscreened. All electrons are taken to have one mean free path λ, which isn't calculated. Correlations that make electrons heavier are left out.", "These are the figures of the magnetic order that is given, and can change much with that order.", "The remaining notes are on the crystal's structure and ground state.", "r²SCAN can give a metal moments that are too large, or that the real one lacks, and can choose the wrong order."], "values": {"plasma_frequency_eV": 2.98, "rms_fermi_velocity_1e5_m_per_s": 2.89, "resistivity_times_mean_free_path_1e-16_ohm_m2": 18.7, "lowest_plasma_frequency_eV": 2.35, "highest_plasma_frequency_eV": 3.89, "resistivity_times_mean_free_path_along_best_axis_1e-16_ohm_m2": 12.5, "resistivity_times_mean_free_path_along_worst_axis_1e-16_ohm_m2": 28.2, "spin_polarisation_of_current_percent": -4}, "structure": {"cell": {"a": 4.844, "b": 8.101, "c": 8.411}, "sites": [["Ti", "2a", 0, 0, 0], ["Ni", "4h", 0, 0.2622, 0.5], ["Ni", "8k", 0.25, 0.25, 0.25], ["Al", "4g", 0, 0.33, 0], ["Al", "4i", 0, 0, 0.3411], ["Al", "4j", 0.5, 0, 0.1787]], "relaxed_in": "r²SCAN", "starting_structure": "a guess, made by putting other elements into a structure that a learned potential had relaxed, and scaling its cell"}, "ground_state": {"method": "r²SCAN", "program": "dft", "energy_above_hull_meV_per_atom": 95, "magnetic_order": "ferromagnetic"}, "notes_on_the_results": {"notes": ["The plasma frequency is 3.89 eV along b, 2.45 along c and 2.35 along a, with a root mean square of 2.98.", "The resistivity times λ is 12.5 × 10⁻¹⁶ Ω m² along b, 22.3 along c and 28.2 along a, with a harmonic mean of 18.7.", "The mean plasma frequency is 2.06 eV for the majority spin and 2.15 eV for the minority spin, which add in squares. In these sums the two spins have 0.33 and 0.19 states per eV and atom, with root-mean-square velocities of 2.51 and 3.44 × 10⁵ m/s. With one relaxation time, the current's spin polarisation is 4%, in favour of the minority spin."]}, "run_times": {"this_property": ["r²SCAN single point with band energies, 10 runs (13 atoms, 768 k-points, spin-polarised): from 20 s (bands at 206 k-points) to 52 s (bands at 320 k-points) on 16 vCPUs (AMD EPYC), summing to 5.8 min.", "BoltzTraP2, band interpolation and Boltzmann transport, 4 runs (13 atoms): from 6 s (11 bands, 89 irreducible k-points) to 19 s (12 bands, 1,462 irreducible k-points) on 4 vCPUs (AMD EPYC), summing to 41 s.", "Together these used 96 vCPU-minutes."]}}